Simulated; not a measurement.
{"material": "Pm-3m ZrRu(110) on F-43m AlSb(110)", "family": "metals on semiconductors and insulators", "design": {"substrate": "AlSb", "film": "ZrRu", "fit": 1}, "method": "One abrupt interface between two stoichiometric slabs in vacuum, at 0 K, with the film strained to the substrate. Indices are on the axes of each space group's standard setting. Each crystal was relaxed beforehand in r²SCAN+rVV10 in VASP. The learned potential PET-MAD ranked its faces and endings, and with D3 chose the arrangement, and but for magnetic metals and some other magnets set the film's thinning and inner displacements and each slab's far face, which DFT holds as they are. r²SCAN+rVV10 in our DFT code (PAW, 480 eV, dipole correction) relaxed up to 6 Å on each side of the interface, and the same atoms of each slab alone, for up to three pairs of endings. The values are those of the pair with the highest work of separation less the cost of its two cuts, which is the potential's less what the bare slabs gain in DFT. Band edges are those of the unstrained bulk crystals in HSE06, plus any spin–orbit shift from r²SCAN in VASP, lined up by the atoms' potentials in each slab's middle, and followed to the interface along any field there.", "check_against_measurements": {"summary": "The barriers were compared with published measurements on 249 pairs, whatever face was measured and with a pair's two barriers related by its measured gap, and were 0.45 eV off for electrons and 0.53 for holes (root mean square), with the largest misses on wide gaps. Their differences between two substrates under one metal beat predicting none, though for electrons only narrowly without the gaps of over 5 eV, but those between two metals on one substrate didn't: they were 0.44 eV off against 0.38, though 70% of those measured at 0.2 eV or more had the right sign. The works were compared with those of 62 pairs, mostly from liquid drops on ceramics or glass and then raised by 28% (the median by which the solid metals' calculated surface energies exceed their liquids' measured surface tensions), and were 0.76 J/m² too high on average, most of all on nitrides, SiC and diamond, and their differences were worse than predicting none (1.04 against 0.54 J/m²). The dipole is unchecked. Where two metals' barriers were calculated to differ by 0.65 eV or more, the measured difference was typically a third of that, so a ranking of metals is the calculation's, and may not hold in real contacts. The 25 electron barriers that were calculated at 0.6 eV or less, with 1.5 eV or more for holes, were 0.5 eV too low on average. About a fifth of the library was added after this comparison: most of its magnets, ordered alloys and semimetals, every crystal of over 24 atoms, and those with Pr, Nd or a noble gas. Eleven electron barriers with those metals, seven of them Cr's, were then 0.77 eV off, or 0.43 without Cr on BN, which was 2.2 eV too low. Three more were stopped unfinished.", "properties": {"electron barrier": {"bar": "missed, with an error in a change of substrate of 0.63 eV, against a bar of 0.40 and 1.31 for predicting no change", "least_change_taken_as_resolved": "0.65 eV"}, "hole barrier": {"bar": "missed, with an error in a change of substrate of 0.80 eV, against a bar of 0.40 and 1.71 for predicting no change", "least_change_taken_as_resolved": "0.8 eV"}}, "failed": {"a barrier's change between two metals on one substrate": "an error of 0.44 eV, against a bar of 0.40 and 0.38 for predicting no change", "work of separation": "an error in a change of 1.04 J/m², against a bar of 0.45 and 0.54 for predicting no change"}}, "known_limit": "Against measurements of liquid metals on crystals with a gap, this method's works of separation did worse than predicting no change. They are those of ideal, clean faces, and can be many times the measured ones, above all on diamond, SiC and nitrides. Our DFT code often warns that a k-mesh, which is shifted off Γ, lacks the crystal's symmetry. For 107 bulk crystals with that warning, the HSE06 gaps were within 0.1 eV of VASP's. Its effect on the slabs is untested.", "warnings": ["Nothing tests how far the two crystals would react in time, or whether this interface could be grown. Other faces, endings or oxygen contents can give very different values."], "caution": "Some of these results are doubtful; see the notes after them.", "substrate": {"formula": "AlSb", "space_group": "F-43m", "lattice_lengths_A": [6.165, 6.165, 6.165], "face": "(110)", "cells_in_the_ending": 1, "outer_planes_before_relaxing": "AlSb, AlSb at 2.2 Å", "on_the_relaxed_bare_face": "each element's outermost atom lies at a depth of 0.0 Å for Sb and 0.8 Å for Al", "hse06_gap_eV": 1.55, "r2scan_rvv10_gap_without_spin_orbit_coupling_eV": 1.45, "spin_orbit_coupling_included": true, "bare_ionisation_energy_eV": 5.07, "bare_electron_affinity_eV": 3.51}, "film": {"formula": "ZrRu", "space_group": "Pm-3m", "lattice_lengths_A": [3.254, 3.254, 3.254], "face": "(110)", "cells_in_the_ending": 1, "outer_planes_before_relaxing": "ZrRu, ZrRu at 2.3 Å", "on_the_relaxed_bare_face": "each element's outermost atom lies at a depth of 0.0 Å for Zr and 0.2 Å for Ru", "note": "The lattice lengths are the unstrained crystal's, and the bare levels the strained film's.", "bare_work_function_eV": 4.34}, "fit": "11 cells of ZrRu(110) on 6 of AlSb(110), with [1-13] along [1-1-1], in 161.3 Å² and 242 atoms; the film is strained by −1.1% and −1.1% in the plane and +1.0% along its normal", "values": {"electron_barrier_eV": 0.79, "hole_barrier_eV": 0.76, "work_of_separation_J_per_m2": 2.27, "shortest_distance_across_A": 2.38, "interface_dipole_eV": 0.04}, "standard_errors": {}, "definitions": {"electron_barrier_eV": "The substrate's conduction edge less the Fermi level.", "hole_barrier_eV": "The Fermi level less the substrate's valence edge.", "work_of_separation_J_per_m2": "The energy to part the interface into two relaxed slabs, with the film still strained.", "shortest_distance_across_A": "The shortest distance between an atom of the substrate and one of the film.", "interface_dipole_eV": "How far joining raises the film's levels against the substrate's, from where a common vacuum level puts them."}, "search": ["the learned potential PET-MAD, with D3's dispersion, relaxed 32 placings, and has a work of separation of 2.45 J/m² for this one", "AlSb ends, before relaxing and in one cell of its face, in AlSb, AlSb at 2.2 Å", "ZrRu ends, before relaxing and in one cell of its face, in ZrRu, ZrRu at 2.3 Å"], "other_endings": [], "bonding": "shortest distance across 2.38 Å (Ru–Al, the film's atom first); contacts within 1.17 times their covalent radii and 0.7 Å of both atoms' shortest: Ru–Al 5.6 per nm² at 2.38–2.95 Å, Ru–Sb 4.3 per nm² at 2.65–2.92 Å, Zr–Sb 7.4 per nm² at 2.80–3.22 Å, Zr–Al 4.3 per nm² at 2.85–3.15 Å", "structure": {"cell_A": [[8.719, 6.165, 0.0], [-8.719, 12.33, 0.0], [0.0, 0.0, 48.0]], "symbols": "Al Sb Al Sb Al Sb Al Sb Al Sb Al Sb Al Sb Al Sb Al Sb Al Sb Al Sb Al Sb Al Sb Al Sb Al Sb Al Sb Al Sb Al Sb Al Sb Al Sb Al Sb Al Sb Al Sb Al Sb Al Sb Al Sb Al Sb Al Sb Al Sb Al Sb Al Sb Al Sb Al Sb Al Sb Al Sb Al Sb Al Sb Al Sb Al Sb Al Sb Al Sb Al Sb Al Sb Al Sb Al Sb Al Sb Al Sb Al Sb Al Sb Al Sb Al Sb Al Sb Al Sb Al Sb Al Sb Al Sb Al Sb Al Sb Al Sb Al Sb Al Sb Al Sb Al Sb Al Sb Al Sb Al Sb Zr Ru Zr Ru Zr Ru Zr Ru Zr Ru Zr Ru Zr Ru Zr Ru Zr Ru Zr Ru Zr Ru Zr Ru Zr Ru Zr Ru Zr Ru Zr Ru Zr Ru Zr Ru Zr Ru Zr Ru Zr Ru Zr Ru Zr Ru Zr Ru Zr Ru Zr Ru Zr Ru Zr Ru Zr Ru Zr Ru Zr Ru Zr Ru Zr Ru Zr Ru Zr Ru Zr Ru Zr Ru Zr Ru Zr Ru Zr Ru Zr Ru Zr Ru Zr Ru Zr Ru Zr Ru Zr Ru Zr Ru Zr Ru Zr Ru Zr Ru Zr Ru Zr Ru Zr Ru Zr Ru Zr Ru", "substrate_atoms": 132, "positions_from_the_learned_potential_A": [[-4.37, 6.65, 8.02], [-2.18, 7.9, 7.21], [-2.18, 9.22, 9.54], [-4.36, 10.77, 9.68], [-4.36, 6.19, 11.84], [-2.18, 7.74, 11.79], [-2.18, 9.25, 13.99], [-4.36, 10.79, 13.99], [-4.36, 6.17, 16.17], [-2.18, 7.71, 16.17], [-2.18, 9.25, 18.35], [-4.36, 10.79, 18.35], [4.36, 12.33, 20.53], [-2.18, 7.71, 20.53], [-2.18, 9.25, 22.71], [-4.36, 10.79, 22.71], [4.37, 12.28, 24.91], [-2.15, 7.63, 24.85], [-2.33, 9.15, 26.99], [-4.27, 10.96, 27.05], [3.55, 12.01, 29.45], [-2.69, 7.27, 28.91], [-4.37, 12.82, 8.02], [-2.18, 14.06, 7.21], [-2.18, 15.39, 9.54], [4.36, 4.61, 9.68], [-4.36, 12.35, 11.84], [-2.18, 13.9, 11.79], [-2.18, 15.41, 13.99], [4.36, 4.62, 13.99], [-4.36, 12.33, 16.17], [-2.18, 13.87, 16.17], [-2.18, 15.41, 18.35], [4.36, 4.62, 18.35], [-4.36, 12.33, 20.53], [-2.18, 13.87, 20.53], [-2.18, 15.41, 22.71], [4.36, 4.62, 22.71], [-4.25, 12.39, 24.84], [-2.08, 13.91, 24.87], [-2.08, 15.59, 26.92], [4.37, 4.63, 26.92], [-2.53, 11.14, 29.23], [-2.1, 13.91, 28.96], [-0.01, 0.49, 8.02], [2.18, 1.73, 7.21], [2.18, 3.06, 9.54], [0.0, 4.61, 9.68], [-0.0, 0.02, 11.84], [2.18, 1.57, 11.79], [2.18, 3.08, 13.99], [0.0, 4.62, 13.99], [-0.0, 0.0, 16.17], [2.18, 1.54, 16.17], [2.18, 3.08, 18.35], [-0.0, 4.62, 18.35], [8.72, 6.17, 20.53], [2.18, 1.54, 20.53], [2.18, 3.08, 22.71], [0.0, 4.62, 22.71], [-0.01, 0.09, 24.82], [-6.49, 13.84, 24.85], [2.22, 3.04, 26.99], [-0.09, 4.41, 27.12], [-7.58, 11.38, 29.52], [-5.79, 14.22, 29.3], [-0.01, 6.65, 8.02], [2.18, 7.9, 7.21], [2.18, 9.22, 9.54], [0.0, 10.77, 9.68], [-0.0, 6.19, 11.84], [2.18, 7.74, 11.79], [2.18, 9.25, 13.99], [-0.0, 10.79, 13.99], [-0.0, 6.17, 16.17], [2.18, 7.71, 16.17], [2.18, 9.25, 18.35], [-0.0, 10.79, 18.35], [-0.0, 6.17, 20.53], [2.18, 7.71, 20.53], [2.18, 9.25, 22.71], [-0.0, 10.79, 22.71], [-0.03, 6.03, 24.95], [2.07, 7.66, 24.86], [2.06, 9.18, 27.01], [-0.07, 10.8, 27.31], [-0.21, 5.89, 29.33], [1.94, 7.57, 29.11], [-0.01, 12.82, 8.02], [2.18, 14.06, 7.21], [2.18, 15.39, 9.54], [0.0, 16.94, 9.68], [-0.0, 12.35, 11.84], [2.18, 13.9, 11.79], [2.18, 15.41, 13.99], [-0.0, 16.95, 13.99], [-0.0, 12.33, 16.17], [2.18, 13.87, 16.17], [2.18, 15.41, 18.35], [-0.0, 16.95, 18.35], [-0.0, 12.33, 20.53], [2.18, 13.87, 20.53], [2.18, 15.41, 22.71], [-0.0, 16.95, 22.71], [-0.01, 12.26, 24.97], [2.19, 13.79, 24.84], [-6.46, 9.53, 26.64], [0.09, 17.17, 27.05], [0.31, 12.87, 29.18], [2.33, 14.76, 29.1], [4.35, 6.65, 8.02], [6.54, 7.9, 7.21], [6.54, 9.22, 9.54], [4.36, 10.77, 9.68], [4.36, 6.19, 11.84], [6.54, 7.74, 11.79], [6.54, 9.25, 13.99], [4.36, 10.79, 13.99], [4.36, 6.17, 16.17], [6.54, 7.71, 16.17], [6.54, 9.25, 18.35], [4.36, 10.79, 18.35], [4.36, 6.17, 20.53], [6.54, 7.71, 20.53], [6.54, 9.25, 22.71], [4.36, 10.79, 22.71], [4.32, 6.24, 24.82], [6.49, 7.73, 24.89], [6.36, 9.15, 27.12], [4.18, 10.75, 27.11], [4.39, 4.96, 29.53], [6.41, 7.61, 29.37], [-1.39, 8.02, 40.79], [-4.16, 7.74, 40.52], [-3.37, 9.14, 38.44], [-2.18, 6.62, 38.42], [-1.39, 8.02, 36.08], [-4.16, 7.74, 36.08], [-3.36, 9.13, 33.73], [-2.19, 6.63, 33.74], [-1.33, 8.07, 31.35], [-4.14, 7.72, 31.37], [-5.35, 10.27, 40.79], [0.6, 16.15, 40.52], [-7.33, 11.38, 38.44], [-6.14, 8.86, 38.42], [-5.35, 10.26, 36.08], [0.59, 16.15, 36.08], [-7.31, 11.36, 33.72], [-6.11, 8.84, 33.73], [-5.24, 10.28, 31.33], [0.65, 16.13, 31.5], [0.99, 2.98, 40.79], [-1.78, 2.69, 40.52], [-0.99, 4.1, 38.44], [0.2, 1.57, 38.42], [0.99, 2.97, 36.08], [-1.78, 2.69, 36.08], [-0.99, 4.09, 33.81], [0.21, 1.58, 33.73], [0.85, 3.07, 31.28], [-1.83, 2.71, 31.64], [-2.97, 5.22, 40.79], [2.97, 11.1, 40.52], [3.77, 12.51, 38.44], [4.95, 9.98, 38.42], [-2.97, 5.22, 36.08], [2.97, 11.1, 36.08], [3.83, 12.48, 33.75], [4.96, 9.98, 33.76], [-2.84, 5.17, 31.32], [3.04, 11.09, 31.62], [1.78, 13.63, 40.79], [-0.99, 13.34, 40.52], [-0.2, 14.75, 38.44], [0.99, 12.22, 38.42], [1.78, 13.62, 36.08], [-0.99, 13.34, 36.08], [-0.22, 14.75, 33.74], [0.97, 12.2, 33.77], [1.8, 13.5, 31.55], [-0.92, 13.31, 31.48], [8.12, 6.34, 40.79], [5.35, 6.06, 40.52], [6.15, 7.46, 38.44], [-1.39, 17.26, 38.42], [8.12, 6.34, 36.08], [5.35, 6.06, 36.08], [6.1, 7.48, 33.76], [-1.39, 17.26, 33.71], [8.1, 6.38, 31.45], [5.34, 6.09, 31.49], [4.16, 8.59, 40.79], [1.39, 8.3, 40.52], [2.18, 9.7, 38.44], [3.37, 7.18, 38.42], [4.16, 8.58, 36.08], [1.39, 8.3, 36.08], [2.19, 9.7, 33.78], [3.37, 7.19, 33.74], [4.08, 8.65, 31.24], [1.34, 8.35, 31.63], [0.2, 10.83, 40.79], [-2.57, 10.54, 40.52], [-1.78, 11.95, 38.44], [-0.59, 9.42, 38.42], [0.2, 10.82, 36.08], [-2.58, 10.54, 36.08], [-1.79, 11.94, 33.71], [-0.6, 9.44, 33.76], [0.27, 10.75, 31.28], [-2.53, 10.57, 31.55], [-2.18, 15.87, 40.79], [3.77, 3.26, 40.52], [4.56, 4.66, 38.44], [-2.97, 14.46, 38.42], [-2.18, 15.86, 36.08], [3.76, 3.25, 36.08], [4.56, 4.67, 33.72], [-2.98, 14.49, 33.66], [-2.13, 15.89, 31.3], [3.71, 3.34, 31.44], [2.58, 5.78, 40.79], [-0.2, 5.5, 40.52], [0.6, 6.9, 38.44], [1.78, 4.37, 38.42], [2.58, 5.78, 36.08], [-0.2, 5.5, 36.08], [0.58, 6.92, 33.82], [1.79, 4.36, 33.77], [2.45, 5.83, 31.43], [-0.2, 5.48, 31.72], [-3.76, 13.07, 40.79], [-6.54, 12.78, 40.52], [-5.74, 14.19, 38.44], [-4.56, 11.66, 38.42], [-3.77, 13.06, 36.08], [-6.54, 12.78, 36.08], [-5.76, 14.2, 33.7], [-4.58, 11.67, 33.7], [-3.76, 13.11, 31.27], [-6.57, 12.79, 31.41]], "relaxed_positions_A": [[-4.37, 6.65, 8.02], [-2.18, 7.9, 7.21], [-2.18, 9.22, 9.54], [-4.36, 10.77, 9.68], [-4.36, 6.19, 11.84], [-2.18, 7.74, 11.79], [-2.18, 9.25, 13.99], [-4.36, 10.79, 13.99], [-4.36, 6.17, 16.17], [-2.18, 7.71, 16.17], [-2.18, 9.25, 18.35], [-4.36, 10.79, 18.35], [4.36, 12.33, 20.53], [-2.18, 7.71, 20.53], [-2.18, 9.25, 22.71], [-4.36, 10.79, 22.71], [4.36, 12.29, 24.91], [-2.16, 7.64, 24.85], [-2.34, 9.15, 27.01], [-4.29, 10.97, 27.05], [3.62, 11.99, 29.44], [-2.7, 7.28, 28.94], [-4.37, 12.82, 8.02], [-2.18, 14.06, 7.21], [-2.18, 15.39, 9.54], [4.36, 4.61, 9.68], [-4.36, 12.35, 11.84], [-2.18, 13.9, 11.79], [-2.18, 15.41, 13.99], [4.36, 4.62, 13.99], [-4.36, 12.33, 16.17], [-2.18, 13.87, 16.17], [-2.18, 15.41, 18.35], [4.36, 4.62, 18.35], [-4.36, 12.33, 20.53], [-2.18, 13.87, 20.53], [-2.18, 15.41, 22.71], [4.36, 4.62, 22.71], [-4.25, 12.4, 24.85], [-2.08, 13.91, 24.87], [-2.06, 15.58, 26.95], [4.37, 4.61, 26.95], [-2.59, 11.17, 29.27], [-2.07, 13.89, 28.99], [-0.01, 0.49, 8.02], [2.18, 1.73, 7.21], [2.18, 3.06, 9.54], [0.0, 4.61, 9.68], [-0.0, 0.02, 11.84], [2.18, 1.57, 11.79], [2.18, 3.08, 13.99], [0.0, 4.62, 13.99], [0.0, 0.0, 16.17], [2.18, 1.54, 16.17], [2.18, 3.08, 18.35], [0.0, 4.62, 18.35], [8.72, 6.17, 20.53], [2.18, 1.54, 20.53], [2.18, 3.08, 22.71], [0.0, 4.62, 22.71], [-0.01, 0.1, 24.83], [-6.5, 13.86, 24.87], [2.18, 3.04, 27.05], [-0.12, 4.46, 27.14], [-7.54, 11.41, 29.53], [-5.77, 14.18, 29.33], [-0.01, 6.65, 8.02], [2.18, 7.9, 7.21], [2.18, 9.22, 9.54], [0.0, 10.77, 9.68], [-0.0, 6.19, 11.84], [2.18, 7.74, 11.79], [2.18, 9.25, 13.99], [0.0, 10.79, 13.99], [0.0, 6.17, 16.17], [2.18, 7.71, 16.17], [2.18, 9.25, 18.35], [0.0, 10.79, 18.35], [0.0, 6.17, 20.53], [2.18, 7.71, 20.53], [2.18, 9.25, 22.71], [0.0, 10.79, 22.71], [-0.04, 6.04, 24.95], [2.08, 7.64, 24.85], [2.04, 9.15, 27.02], [-0.08, 10.78, 27.29], [-0.14, 5.96, 29.36], [2.05, 7.55, 29.11], [-0.01, 12.82, 8.02], [2.18, 14.06, 7.21], [2.18, 15.39, 9.54], [0.0, 16.94, 9.68], [-0.0, 12.35, 11.84], [2.18, 13.9, 11.79], [2.18, 15.41, 13.99], [0.0, 16.95, 13.99], [0.0, 12.33, 16.17], [2.18, 13.87, 16.17], [2.18, 15.41, 18.35], [0.0, 16.95, 18.35], [0.0, 12.33, 20.53], [2.18, 13.87, 20.53], [2.18, 15.41, 22.71], [0.0, 16.95, 22.71], [-0.01, 12.25, 24.97], [2.18, 13.79, 24.83], [-6.46, 9.51, 26.65], [0.11, 17.17, 27.06], [0.33, 12.82, 29.19], [2.33, 14.77, 29.12], [4.35, 6.65, 8.02], [6.54, 7.9, 7.21], [6.54, 9.22, 9.54], [4.36, 10.77, 9.68], [4.36, 6.19, 11.84], [6.54, 7.74, 11.79], [6.54, 9.25, 13.99], [4.36, 10.79, 13.99], [4.36, 6.17, 16.17], [6.54, 7.71, 16.17], [6.54, 9.25, 18.35], [4.36, 10.79, 18.35], [4.36, 6.17, 20.53], [6.54, 7.71, 20.53], [6.54, 9.25, 22.71], [4.36, 10.79, 22.71], [4.33, 6.23, 24.84], [6.49, 7.75, 24.91], [6.32, 9.17, 27.18], [4.13, 10.75, 27.08], [4.38, 5.05, 29.54], [6.48, 7.58, 29.37], [-1.38, 8.03, 40.81], [-4.15, 7.74, 40.54], [-3.36, 9.14, 38.46], [-2.17, 6.62, 38.44], [-1.38, 8.02, 36.1], [-4.15, 7.74, 36.1], [-3.35, 9.14, 33.77], [-2.19, 6.63, 33.77], [-1.33, 8.04, 31.4], [-4.13, 7.77, 31.44], [-5.34, 10.27, 40.81], [0.6, 16.15, 40.54], [-7.32, 11.39, 38.46], [-6.14, 8.86, 38.44], [-5.34, 10.26, 36.1], [0.6, 16.15, 36.1], [-7.32, 11.37, 33.77], [-6.11, 8.85, 33.77], [-5.26, 10.29, 31.39], [0.63, 16.15, 31.53], [1.0, 2.98, 40.81], [-1.77, 2.7, 40.54], [-0.98, 4.1, 38.46], [0.21, 1.57, 38.44], [1.0, 2.98, 36.1], [-1.78, 2.7, 36.1], [-0.99, 4.09, 33.84], [0.21, 1.58, 33.77], [0.85, 3.06, 31.32], [-1.83, 2.7, 31.65], [-2.96, 5.22, 40.81], [2.98, 11.1, 40.54], [3.78, 12.51, 38.46], [4.96, 9.98, 38.44], [-2.96, 5.22, 36.1], [2.98, 11.1, 36.1], [3.83, 12.48, 33.78], [4.97, 9.98, 33.77], [-2.84, 5.16, 31.36], [3.04, 11.11, 31.61], [1.79, 13.63, 40.81], [-0.98, 13.35, 40.54], [-0.19, 14.75, 38.46], [1.0, 12.22, 38.44], [1.79, 13.62, 36.1], [-0.98, 13.34, 36.1], [-0.2, 14.74, 33.78], [0.99, 12.2, 33.8], [1.82, 13.51, 31.57], [-0.88, 13.32, 31.5], [8.13, 6.34, 40.81], [5.36, 6.06, 40.54], [6.15, 7.46, 38.46], [-1.38, 17.27, 38.44], [8.13, 6.34, 36.1], [5.36, 6.06, 36.1], [6.12, 7.47, 33.8], [-1.38, 17.27, 33.76], [8.1, 6.37, 31.46], [5.36, 6.1, 31.52], [4.17, 8.59, 40.81], [1.4, 8.3, 40.54], [2.19, 9.7, 38.46], [3.38, 7.18, 38.44], [4.17, 8.58, 36.1], [1.39, 8.3, 36.1], [2.21, 9.7, 33.79], [3.39, 7.18, 33.76], [4.11, 8.62, 31.26], [1.32, 8.34, 31.65], [0.21, 10.83, 40.81], [-2.57, 10.54, 40.54], [-1.77, 11.95, 38.46], [-0.59, 9.42, 38.44], [0.21, 10.82, 36.1], [-2.57, 10.54, 36.1], [-1.78, 11.96, 33.75], [-0.59, 9.44, 33.79], [0.26, 10.75, 31.36], [-2.56, 10.59, 31.58], [-2.17, 15.87, 40.81], [3.78, 3.26, 40.54], [4.57, 4.66, 38.46], [-2.96, 14.46, 38.44], [-2.17, 15.87, 36.1], [3.77, 3.26, 36.1], [4.55, 4.66, 33.78], [-2.98, 14.48, 33.69], [-2.13, 15.91, 31.36], [3.72, 3.36, 31.44], [2.58, 5.78, 40.81], [-0.19, 5.5, 40.54], [0.61, 6.9, 38.46], [1.79, 4.37, 38.44], [2.58, 5.78, 36.1], [-0.19, 5.5, 36.1], [0.59, 6.93, 33.86], [1.79, 4.36, 33.78], [2.43, 5.82, 31.48], [-0.22, 5.51, 31.73], [-3.76, 13.07, 40.81], [-6.53, 12.78, 40.54], [-5.74, 14.19, 38.46], [-4.55, 11.66, 38.44], [-3.76, 13.06, 36.1], [-6.53, 12.78, 36.1], [-5.76, 14.2, 33.75], [-4.57, 11.68, 33.74], [-3.76, 13.13, 31.32], [-6.59, 12.78, 31.44]], "largest_force_eV_per_A": 0.045}, "notes_on_the_results": {"warnings": ["The joined cell has rearranged, moving an atom of Al in AlSb by 2.1 Å, and another search could end elsewhere."]}, "run_times": ["structure search with the learned potential PET-MAD and D3 (242 atoms): 365 s on 16 vCPUs (AMD EPYC).", "r²SCAN+rVV10 potentials and edges of a bulk crystal in our DFT code (2 atoms): 8 s on 16 vCPUs (AMD EPYC).", "HSE06 band edges of a bulk crystal in our DFT code (2 atoms): 15 s on 16 vCPUs (AMD EPYC).", "r²SCAN+rVV10 relaxation of a slab in our DFT code, 3 runs (110 to 242 atoms): 63 to 1,012 s each on 16 vCPUs (AMD EPYC).", "r²SCAN+rVV10 single point of a slab in our DFT code (242 atoms): 507 s on 60 vCPUs (Intel Xeon).", "r²SCAN+rVV10 single point of a slab in our DFT code, 2 runs (110 to 132 atoms): 233 to 546 s each on 16 vCPUs (Intel Xeon)."]}